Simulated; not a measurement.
{"material": "amorphous Si₈₄Y₁₆ oxide", "family": "silicate, aluminate and oxynitride glasses", "design": {"Al": 0, "Mg": 0, "Sr": 0, "La": 0, "Y": 16, "Sc": 0, "Ta": 0, "Ti": 0, "nitrogen": 0}, "nominal_atomic_percent": {"Si": 28.77, "Y": 5.48, "O": 65.75}, "method": "One small cell of this glass, which a learned potential quenched from the melt. r²SCAN in the DFT code relaxed the atoms without spin, in a cell whose volume the potential had set, and HSE06 was run on the result. A gap lies between a cell's highest filled and lowest empty levels at Γ, so tail and defect states count. The formation energy is from the elements' crystals and O₂ and N₂ molecules, with no correction. The quench is many orders of magnitude faster than any real melt's, and the glass has no hydrogen or pores, so a deposited film may be denser or lighter. This composition may crystallise or unmix when it is really melted.", "check_against_measurements": "None of these values has been checked against measurements.", "atoms_in_the_cell": {"O": 52, "Si": 23, "Y": 4}, "shows_crystalline_order": false, "formation_energy_ev_per_atom": -3.014, "r2scan_gap_ev": 4.992, "hse06_gap_ev": 6.011, "relaxation": {"converged": true, "steps": 9, "energy_change_ev": -0.143, "largest_force_left_ev_per_angstrom": 0.056}, "structure_from_the_learned_potential": {"cubic_cell_side_angstrom": 10.562, "positions_angstrom": {"O": [[3.301, 0.328, 8.981], [3.551, 2.219, 5.971], [5.057, 10.079, 7.046], [1.389, 0.39, 4.307], [9.269, 8.586, 9.418], [4.023, 10.443, 4.595], [9.422, 1.132, 3.484], [9.782, 0.058, 0.589], [3.09, 10.118, 1.079], [9.604, 4.037, 7.016], [3.267, 3.837, 9.125], [5.825, 2.243, 8.078], [2.518, 3.248, 3.516], [5.034, 6.198, 9.202], [7.357, 6.962, 8.551], [1.995, 5.824, 3.435], [2.468, 7.882, 2.046], [9.906, 4.147, 4.434], [5.247, 0.645, 0.194], [3.553, 8.332, 8.305], [8.754, 8.163, 6.782], [7.372, 9.833, 0.109], [7.206, 9.962, 5.461], [5.876, 5.354, 6.896], [7.135, 1.05, 2.075], [9.533, 4.113, 9.793], [7.441, 1.966, 10.205], [2.989, 2.032, 0.357], [8.574, 3.221, 2.357], [1.528, 3.741, 5.887], [6.998, 4.416, 9.052], [2.534, 6.377, 9.61], [4.097, 4.564, 5.063], [9.878, 6.333, 8.271], [4.985, 8.723, 2.582], [1.111, 4.521, 8.315], [3.03, 4.468, 1.242], [2.248, 8.428, 4.615], [3.216, 5.657, 7.165], [7.075, 2.154, 4.475], [8.267, 8.025, 4.124], [4.682, 7.13, 5.43], [8.97, 5.855, 2.66], [0.153, 7.667, 3.345], [2.417, 10.181, 6.679], [8.913, 8.211, 1.49], [10.398, 1.856, 5.816], [0.528, 1.762, 9.023], [4.331, 8.05, 0.217], [5.277, 3.356, 0.041], [9.869, 9.864, 5.312], [0.471, 4.141, 2.05]], "Si": [[8.927, 9.317, 0.276], [9.2, 7.462, 2.873], [3.66, 9.814, 7.732], [3.892, 7.289, 9.469], [8.834, 7.548, 8.272], [2.029, 4.46, 2.54], [2.529, 5.196, 8.531], [4.484, 5.727, 6.12], [2.537, 10.014, 5.002], [7.975, 1.888, 3.196], [3.663, 0.596, 0.027], [10.054, 4.74, 8.444], [8.51, 9.022, 5.452], [3.774, 8.707, 1.567], [6.351, 5.735, 8.402], [3.681, 3.485, 0.126], [9.607, 4.389, 2.862], [2.954, 3.419, 5.077], [10.397, 0.67, 4.684], [6.807, 0.699, 0.537], [1.738, 7.451, 3.398], [10.456, 3.487, 5.781], [6.361, 2.97, 9.388]], "Y": [[5.712, 1.379, 6.062], [9.899, 2.171, 0.079], [2.07, 2.07, 7.84], [5.494, 8.846, 4.604]]}}, "structure_relaxed_by_dft": {"cubic_cell_side_angstrom": 10.562, "positions_angstrom": {"O": [[3.367, 0.292, 8.997], [3.651, 2.221, 5.919], [5.143, 10.112, 7.074], [1.436, 0.385, 4.369], [9.159, 8.556, 9.411], [4.07, 10.395, 4.612], [9.48, 1.096, 3.474], [9.728, 0.031, 0.522], [3.049, 10.15, 1.082], [9.599, 3.997, 7.002], [3.213, 3.886, 9.123], [5.835, 2.245, 8.095], [2.487, 3.269, 3.534], [4.957, 6.116, 9.277], [7.206, 6.991, 8.521], [2.006, 5.852, 3.432], [2.5, 7.903, 2.051], [10.004, 4.11, 4.42], [5.241, 0.7, 0.282], [3.649, 8.293, 8.246], [8.641, 8.195, 6.781], [7.303, 9.803, 0.158], [7.228, 10.012, 5.367], [5.771, 5.294, 6.949], [7.188, 1.051, 2.117], [9.517, 4.054, 9.757], [7.436, 1.952, 10.225], [2.972, 2.048, 0.285], [8.638, 3.213, 2.357], [1.555, 3.625, 5.957], [6.997, 4.414, 9.065], [2.48, 6.445, 9.616], [4.029, 4.63, 5.05], [9.707, 6.304, 8.235], [5.015, 8.813, 2.511], [1.05, 4.615, 8.323], [3.034, 4.47, 1.247], [2.272, 8.419, 4.629], [3.16, 5.718, 7.17], [7.188, 2.197, 4.51], [8.28, 8.028, 4.115], [4.707, 7.153, 5.46], [9.005, 5.849, 2.703], [0.174, 7.717, 3.315], [2.491, 10.179, 6.708], [8.901, 8.188, 1.483], [10.374, 1.811, 5.826], [0.539, 1.735, 8.954], [4.312, 8.109, 0.181], [5.258, 3.367, 0.034], [9.911, 9.819, 5.318], [0.496, 4.183, 2.026]], "Si": [[8.857, 9.292, 0.27], [9.213, 7.461, 2.874], [3.758, 9.802, 7.737], [3.87, 7.289, 9.48], [8.694, 7.545, 8.253], [2.038, 4.484, 2.548], [2.474, 5.25, 8.535], [4.437, 5.763, 6.136], [2.588, 9.993, 5.03], [8.045, 1.891, 3.218], [3.673, 0.607, 0.037], [9.993, 4.731, 8.423], [8.505, 9.047, 5.429], [3.775, 8.754, 1.552], [6.27, 5.701, 8.433], [3.666, 3.509, 0.101], [9.647, 4.384, 2.869], [2.975, 3.41, 5.086], [10.427, 0.636, 4.695], [6.813, 0.699, 0.589], [1.757, 7.48, 3.398], [10.477, 3.434, 5.791], [6.361, 2.963, 9.409]], "Y": [[5.804, 1.379, 6.072], [9.923, 2.125, 0.029], [2.123, 1.981, 7.816], [5.545, 8.815, 4.527]]}}, "run_times": ["a learned potential's quench at 7 K/ps in LAMMPS, 4 melts to a run, 4 runs (400 atoms): 3,727 to 3,817 s each on 4 vCPUs (AMD EPYC).", "a learned potential's quench of 6 small cells in LAMMPS (79 atoms): 178 s on 4 vCPUs (AMD EPYC).", "r²SCAN relaxation, 6 runs (79 to 81 atoms): 27 to 95 s each on 16 vCPUs (Intel Xeon).", "r²SCAN single point, 6 runs (79 to 81 atoms): 7 to 13 s each on 16 vCPUs (Intel Xeon).", "HSE06 single point, 6 runs (79 to 81 atoms): 21 to 47 s each on 16 vCPUs (Intel Xeon)."]}